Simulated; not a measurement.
{"formula": "FrV5Te8", "space_group": "C2/m", "property": "Bader charges", "method": {"name": "r²SCAN+rVV10, with Bader's analysis of the density", "program": "our DFT code", "known_error": "In our tests on over 100 crystals, our DFT code's and VASP's mean charges of an element differed by 0.01 e in the median, and by about 0.3 e at most, in perchlorates, where our DFT code's match a calculation with all the electrons."}, "notes": ["Sites are numbered by element in the order of the structure's list, and are given only where an element's atoms differ by 0.05 e or more.", "A Bader charge is not an oxidation state: in a salt it's usually smaller, and in an alloy it also counts how the atoms share the space.", "Our own script averages the atoms' charges, and gives any maximum of the density on a bond between two like atoms of a non-metal or metalloid to those atoms.", "Electrons between the atoms, as in an electride, count as an atom's unless the density has a maximum there.", "The values leave out spin–orbit coupling.", "The remaining notes are on the crystal's structure and ground state.", "Nearly all the compounds of Fr from which the hull is built are copies of like elements' compounds, so a missing competing phase is likelier than usual.", "r²SCAN+rVV10 can give a metal moments that are too large, or that the real one lacks, and can choose the wrong order.", "r²SCAN's large moments on V made several metals' volumes over 5% too large in our tests."], "structure": {"cell": {"a": 20.18, "b": 3.956, "c": 9.843, "beta": 103.7}, "sites": [["Fr", "2a", 0, 0, 0], ["V", "2d", 0, 0.5, 0.5], ["V", "4i", 0.1537, 0, 0.5016], ["V", "4i", 0.2048, 0, 0.8307], ["Te", "4i", 0.0697, 0, 0.6733], ["Te", "4i", 0.2588, 0, 0.3466], ["Te", "4i", 0.3319, 0, 0.0065], ["Te", "4i", 0.4092, 0, 0.6691]], "relaxed_in": "r²SCAN+rVV10", "starting_structure": "a guess, made by putting other elements into another crystal's structure, with its cell estimated from like compounds, by learned potentials and a fit to DFT's volumes"}, "values": {"mean_charges_e": {"Fr": 0.77, "V": 1.15, "Te": -0.81}, "charges_of_unlike_sites_e": {"Te1": -0.84, "Te2": -0.84, "Te3": -0.81, "Te4": -0.77}, "mean_basin_volumes_Å3": {"Fr": 38.1, "V": 12.1, "Te": 35.4}}, "ground_state": {"method": "r²SCAN+rVV10", "program": "our DFT code", "energy_above_hull_meV_per_atom": 0, "magnetic_order": "ferromagnetic"}, "notes_on_the_results": {"notes": ["The remaining notes are on the crystal's structure and ground state.", "Spin–orbit coupling takes the ground state's density of states at the Fermi level from 0.43 to 0.34 per eV per atom."]}, "run_times": {"this_property": ["Our DFT code, r²SCAN+rVV10 single point with Bader charges (14 atoms, 480 k-points, spin-polarised): 6.8 min on 16 vCPUs (Intel Xeon)."]}}